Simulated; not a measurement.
{"film": "amorphous In–Zn oxide (In:Zn = 1:2)", "defect": "one F in place of an O", "series": "F atoms in place of O in amorphous In–Zn oxide (In:Zn = 1:2), from site to site", "method": "Plane-wave PAW DFT in our DFT code, at the one k-point (¼, ¼, ¼) and at the film's own fixed lattice. r²SCAN found the structures, with the middle of a smooth cutoff at 330 eV in the searches and then at 540 eV. HSE06, DD-PBE0 and HISS are single points at those structures, at 510 eV. DD-PBE0 has 1/ε∞ = 0.249 of exact exchange, by the film's calculated ε∞, and HISS is a double range-separated hybrid. An even number of electrons was relaxed without spin, and then tested for a lower magnetic state in r²SCAN, but not in the hybrids. \"HSE06, relaxed\" is no single point, but has each structure converged again in HSE06. At each charge DFT relaxed starting structures about the site. Where a first round of those gave a form of the wanted sort, with an even number of electrons, a learned potential proposed more. The lowest form of that sort was taken, which needn't be the lowest in the cell. Where hops were searched, it then settled, step by step, into any lower minimum that it reaches with its charge kept, either over less than 0.2 eV or, if that minimum is no hop away, by a way no higher than its lowest hop. The film wasn't annealed about it. At +1 it's the ion F⁻ at the chosen O's site, or within 2.5 Å of it. At −1, r²SCAN searched for a form that traps two further electrons on metals, of which one lies within 4.2 Å of that site or of the ion. Where there is none, or the level (+1/−1) lies over the conduction edge, it's a shallow donor as far as this search shows, and any such trap is at most metastable. Its starts had the ion at or beside its site, so that form and level are for an ion that has had no time to diffuse away. Parting into a neutral vacancy and a distant ion is often lower, and is estimated apart, where both were calculated. That adds the vacancy's formation energy to that of the added ion that is its cell's lowest in r²SCAN, with no interaction or barrier. Charge 0 wasn't searched, since all three traps of one electron that we tested gave it to the band in a larger cell. A hop moves the defect by over 1.5 Å, or changes which anions are bonded to each other. It keeps its charge all the way, and in r²SCAN has a barrier back of at least 0.15 eV. Ways on which the charge leaves for a band weren't aimed at, and don't count. A move of under 2.5 Å counts only if the ion both loses a metal and gains one. Changing places with an O was hardly searched. A hop may only cross the void that it's in, and leaving that can take several times as much, so the lowest doesn't show how mobile it is. Its hops were aimed at places between the film's atoms. Most leave its own site vacant, though an O may move in. Those by way of a second vacancy, which may be far lower, weren't searched. A hop's barrier is r²SCAN's highest saddle over the start, with no zero-point energy or correction for images. Where it has several, those within 0.1 eV of that one were tested too, and some lower ones, as where its prefactor is large. Its rate adds the waiting time over any of them that lengthens the wait by a quarter or more in some method. An untested one may still be the slowest. A rate is along that one way, and counts no time in any minimum but the start. A hop's end may fall further. A single hop may be undone, so these aren't the activation energies of diffusion. Climbing-image nudged elastic bands (NEBs) ran towards the likeliest neighbouring minima. A saddle was sought at each hump, and any that converged was relaxed down both sides, until saddles, or NEBs with no hump, joined the two ends, or a few rounds had run. The lowest hops found are given, with each sort of end in turn. Rates are from harmonic transition-state theory with quantum modes and no thermal expansion, times Skodje and Truhlar's tunnelling factor for a parabolic barrier. A prefactor is one saddle's rate divided by exp(−barrier/kT), so it includes the zero-point energy, which the barrier leaves out. Every method's rate has r²SCAN's prefactor, in which any other mode within 15 cm⁻¹ of zero counts as 15. The modes are the whole cell's, at the lower cutoff. Structures and charges are r²SCAN's. A way that was still unjoined after a few rounds of NEBs was dropped, unless those put it under every joined hop, in which case more were run. In, Ga and Zn count as bonded to O, F or N within 2.65, 2.35 and 2.5 Å, and to Cl within 0.35 more. Two anions are bonded within 2.1 Å, or 2.3 with Cl. A metal's count of O leaves out an added O₂. Its bond to O is broken or made if it passes that length by 0.15 Å on both sides.", "film's_making": "The film is modelled by 7 cubic, periodic and stoichiometric cells of 156 atoms, with no surface and no hydrogen of their own. A learned potential cooled each from a melt, at 10 K/ps from 1,900 to 700 K, at no pressure. 1 more of this film's cells was dropped for beginning to crystallise. r²SCAN relaxed the cells to zero pressure, though a cube keeps a shear stress of about 1 GPa, and aged them: it put a vacancy (neutral, and +2) or a proton at each O, or a hydride beside each metal atom, relaxed, undid that and relaxed again, and kept any form that was over 0.04 eV lower with no O–O or metal–metal bond. A wider search can still find lower ones. A sputtered or ALD film isn't made so, and its structure may differ.", "known_errors": "At 14 sites of seven such defects in two compositions, r²SCAN's search was repeated with about twice the starts and paths. Two, of F and Cl in an O's place, found lower starts and hadn't ended. Of the others' 14 lowest barriers, eight stayed within 0.05 eV, and six fell, by 3 to 23%, so a lower hop is often missed. Converged again in cells four times as large, in r²SCAN at the lower cutoff, 13 barriers moved by 0.06 eV (root mean square; 4% of their mean), and one of them by about 20%. Another, which moves 26 atoms, didn't converge there. At the same structures, 94 r²SCAN barriers, none of them O₂'s, differed in VASP by 0.05 eV (root mean square; 4% of their mean), and the oxide ion's by 9%. Against the RPA at the same structures, 131 barriers of F, Cl, N₂ and the oxide ion differed by 8% in r²SCAN, 4% in HSE06, 5% in DD-PBE0 and 14% in HISS (root mean squares, over their mean of 1.3 eV). These defects' prefactors weren't tested, and nor was the harmonic approximation.", "lab_check": "We know of no measured barrier or rate that is surely this defect's, so these values are unchecked.", "cell": {"atoms": "In24 Zn48 O84", "side_Å": 12.48, "film's_density_g/cm³": 6.17}, "site": "cell 5, site 74 (InZn3), an O that was chosen at random, apart from its cell's others", "charges": [{"charge": "+1", "start": {"it_is": "a fluoride ion", "its_anions": [{"atom": "F", "its_metals_(and_how_many_O_each_has)": "Zn at 1.95 Å (3 O), Zn at 2.19 Å (4 O), In at 2.20 Å (4 O)", "Bader_charge_e": -0.79}]}, "search": "54 relaxations at neighbouring places, 38 NEBs and 44 saddles, some of which may be the same", "hops": [{"hop": "F moves to another place", "its_move_Å": 2.48, "its_metals": {"kept": "Zn", "lost": "InZn", "gained": "Zn"}, "from_its_site_at_the_start_and_the_end_Å": [0.6, 2.2], "an_O_ends_within_1_Å_of_where_it_was": false, "saddles_on_the_way": 2, "film's_change": {"furthest_move": "F by 2.48 Å", "move_over_0.5_Å": "1 F, 2 Zn, 2 O and 1 In", "bonds_broken": "3 Zn–O", "bonds_made": "2 In–O and 3 Zn–O"}, "saddle": {"its_unstable_mode_moves_most": "F", "its_anions": [{"atom": "F", "its_metals_(and_how_many_O_each_has)": "Zn at 1.89 Å (3 O), Zn at 2.13 Å (4 O)", "Bader_charge_e": -0.79}], "atoms_within_3.5_Å_of_the_moving_F_xyz": "F 0.00 0.00 0.00; Zn 0.71 -1.75 -0.02; Zn 1.90 0.96 0.16; O 2.47 -0.94 -0.23; O -1.94 0.95 -1.57; In -1.39 2.33 -0.03; O -1.23 1.54 1.93; O 0.48 2.55 -1.08; O 1.95 0.76 2.14; Zn 0.18 0.92 2.91; In -0.15 1.45 -2.87; O 0.79 -2.57 1.82; In -3.14 -0.66 -1.20; O 1.90 0.61 -2.81", "imaginary_wavenumber_cm⁻¹": 75}, "end": {"it_is": "a fluoride ion", "its_anions": [{"atom": "F", "its_metals_(and_how_many_O_each_has)": "Zn at 1.94 Å (3 O), Zn at 2.07 Å (3 O)", "Bader_charge_e": -0.78}]}, "end_over_the_start_eV": {"r²SCAN": 0.34, "HSE06": 0.32, "DD-PBE0": 0.32, "HISS": 0.29, "HSE06, relaxed": 0.34}, "barrier_eV": {"r²SCAN": 0.59, "HSE06": 0.59, "DD-PBE0": 0.59, "HISS": 0.62, "HSE06, relaxed": 0.61}, "barrier's_range_across_methods": {"eV": 0.03, "percent_of_their_mean": 5}, "zero-point_change_eV": -0.02, "rates": {"100 °C": {"prefactor_THz": 16.0, "log10_of_the_rate_per_second": {"r²SCAN": 5.3, "HSE06": 5.2, "DD-PBE0": 5.2, "HISS": 4.9, "HSE06, relaxed": 4.9}, "range_in_decades": 0.4}, "250 °C": {"prefactor_THz": 16.0, "log10_of_the_rate_per_second": {"r²SCAN": 7.5, "HSE06": 7.5, "DD-PBE0": 7.5, "HISS": 7.3, "HSE06, relaxed": 7.3}, "range_in_decades": 0.3}, "400 °C": {"prefactor_THz": 16.0, "log10_of_the_rate_per_second": {"r²SCAN": 8.8, "HSE06": 8.8, "DD-PBE0": 8.8, "HISS": 8.6, "HSE06, relaxed": 8.6}, "range_in_decades": 0.2}}}], "barriers_of_the_other_hops_that_were_found,_in_r²SCAN_at_the_lower_cutoff_eV": [1.35, 1.85, 1.87, 2.1, 2.4, 2.82, 3.5, 3.56], "notes": ["While its hops were searched, it settled 0.31 eV under the first search's lowest form, in r²SCAN, and they start from there.", "r²SCAN's search also met a minimum 0.24 eV under the start, with the defect 5.4 Å away and 9 of the atoms moved by over 0.5 Å."]}], "note_on_the_runs": "A run of rough relaxations has up to four, with the time of all and the steps of the longest.", "run_times": ["rough r²SCAN relaxations of a search, in our DFT code, 15 runs (156 atoms): 396 to 895 s each on 4 vCPUs (AMD EPYC, AMD EPYC 9755, Intel Xeon).", "rough r²SCAN bands, with their saddles and descents, in our DFT code, 38 runs (156 atoms): 215 to 7,761 s each on 4 vCPUs (AMD EPYC, AMD EPYC 9755, Intel Xeon).", "r²SCAN saddle search and single point, in our DFT code (156 atoms): 259 s on 8 vCPUs (AMD EPYC 9755).", "single points in HSE06, DD-PBE0, HISS, with the search for lower states, in our DFT code, 2 runs (156 atoms): 39 to 41 s each on one H100.", "HSE06 saddle search and single point, in our DFT code (156 atoms): 25 s on one H100.", "r²SCAN relaxation and single point, in our DFT code (156 atoms): 227 s on 8 vCPUs (AMD EPYC 9755).", "HSE06 relaxation and single point, in our DFT code (156 atoms): 28 s on one H100.", "the whole cell's rough r²SCAN force constants, by finite differences, in our DFT code, 2 runs (156 atoms): 157 to 164 s each on one H100."]}